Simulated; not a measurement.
{"material": "R-3m RbLaO₂(10-14) on Pbca PdS₂(001)", "family": "junctions of semiconductors and insulators", "design": {"substrate": "PdS2", "film": "RbLaO2", "fit": 1}, "method": "One abrupt interface between two stoichiometric slabs in vacuum, at 0 K, with the film strained to the substrate. Indices are on the axes of each space group's standard setting. Each crystal was relaxed beforehand in r²SCAN+rVV10 in VASP. The learned potential PET-MAD ranked its faces and endings, and with D3 chose the arrangement, and but for magnetic metals and some other magnets set the film's thinning and inner displacements and each slab's far face, which DFT holds as they are. r²SCAN+rVV10 in our DFT code (PAW, 480 eV, dipole correction) relaxed up to 6 Å on each side of the interface, and the same atoms of each slab alone, for up to three pairs of endings. The values are those of the pair with the highest work of separation less the cost of its two cuts, which is the potential's less what the bare slabs gain in DFT. Band edges are those of the unstrained bulk crystals in HSE06, plus any spin–orbit shift from r²SCAN in VASP, lined up by the atoms' potentials in each slab's middle, and followed to the interface along any field there.", "check_against_measurements": {"summary": "The valence offsets were compared with published measurements on 103 pairs, whatever face was measured, and the conduction offsets on 40, many of them derived from measured gaps. They were 0.91 and 0.93 eV off (root mean square). Half of the valence offsets were within 0.38 eV, but 19 missed by over 1 eV, and the worst by 3.9 eV. Sorted afterwards, those with a face that is said to be made neutral by a partly filled plane, or with a warning of a field, did no better than predicting no change, and those with a gap of over 6 eV were about 1.2 eV off. The work and the dipole are unchecked. About a fifth of the library was added after this comparison: most of its magnets, ordered alloys and semimetals, every crystal of over 24 atoms, and those with Pr, Nd or a noble gas.", "properties": {"valence offset": {"bar": "missed, with a mean error in a change of 0.92 eV, against a bar of 0.35 and 1.76 for predicting no change", "least_change_taken_as_resolved": "0.95 eV"}, "conduction offset": {"bar": "missed, with a mean error in a change of 0.70 eV, against a bar of 0.35 and 1.42 for predicting no change", "least_change_taken_as_resolved": "0.95 eV"}}}, "known_limit": "Our DFT code often warns that a k-mesh, which is shifted off Γ, lacks the crystal's symmetry. For 107 bulk crystals with that warning, the HSE06 gaps were within 0.1 eV of VASP's. Its effect on the slabs is untested.", "warnings": ["Nothing tests how far the two crystals would react in time, or whether this interface could be grown. Other faces, endings or oxygen contents can give very different values."], "substrate": {"formula": "PdS2", "space_group": "Pbca", "lattice_lengths_A": [5.48, 5.559, 7.543], "face": "(001)", "cells_in_the_ending": 1, "outer_planes_before_relaxing": "S₂, Pd₂ at 0.6 Å, S₂ at 1.2 Å", "on_the_relaxed_bare_face": "each element's outermost atom lies at a depth of 0.0 Å for S and 0.7 Å for Pd", "hse06_gap_eV": 0.91, "r2scan_rvv10_gap_without_spin_orbit_coupling_eV": 0.12, "spin_orbit_coupling_included": true, "bare_ionisation_energy_eV": 5.36, "bare_electron_affinity_eV": 4.45}, "film": {"formula": "RbLaO2", "space_group": "R-3m", "lattice_lengths_A": [3.722, 3.722, 19.47], "face": "(10-14)", "cells_in_the_ending": 1, "outer_planes_before_relaxing": "RbLaO, O at 0.5 Å, RbLaO at 2.8 Å", "on_the_relaxed_bare_face": "each element's outermost atom lies at a depth of 0.0 Å for Rb, 0.1 Å for O and 0.2 Å for La", "note": "The lattice lengths are the unstrained crystal's, and the bare levels the strained film's.", "hse06_gap_eV": 4.75, "r2scan_rvv10_gap_without_spin_orbit_coupling_eV": 3.78, "spin_orbit_coupling_included": true, "bare_ionisation_energy_eV": 4.66, "bare_electron_affinity_eV": -0.09}, "fit": "2 cells of RbLaO₂(10-14) on 2 of PdS₂(001), with [1-210] along [110], in 60.9 Å² and 128 atoms; the film is strained by +5.0% and +0.2% in the plane and −1.7% along its normal", "values": {"valence_offset_eV": -0.44, "conduction_offset_eV": 3.4, "work_of_separation_J_per_m2": 0.44, "shortest_distance_across_A": 2.89, "interface_dipole_eV": -1.14, "alignment": "straddling (type I), with the lower conduction edge in PdS₂ and the higher valence edge in PdS₂"}, "standard_errors": {}, "definitions": {"valence_offset_eV": "The film's valence edge less the substrate's.", "conduction_offset_eV": "The film's conduction edge less the substrate's.", "work_of_separation_J_per_m2": "The energy to part the interface into two relaxed slabs, with the film still strained.", "shortest_distance_across_A": "The shortest distance between an atom of the substrate and one of the film.", "interface_dipole_eV": "How far joining raises the film's levels against the substrate's, from where a common vacuum level puts them."}, "search": ["the learned potential PET-MAD, with D3's dispersion, relaxed 32 placings, and has a work of separation of 0.70 J/m² for this one", "PdS₂ ends, before relaxing and in one cell of its face, in S₂, Pd₂ at 0.6 Å, S₂ at 1.2 Å", "RbLaO₂ ends, before relaxing and in one cell of its face, in RbLaO, O at 0.5 Å, RbLaO at 2.8 Å"], "other_endings": [], "bonding": "shortest distance across 2.89 Å (O–S, the film's atom first); contacts within 1.17 times their covalent radii and 0.7 Å of both atoms' shortest: Rb–S 6.6 per nm² at 3.21–3.56 Å, La–S 3.3 per nm² at 3.28–3.29 Å, Rb–Pd 3.3 per nm² at 3.73–3.86 Å, La–Pd 4.9 per nm² at 3.95–4.04 Å", "structure": {"cell_A": [[5.48, 5.559, 0.0], [-5.48, 5.559, 0.0], [0.0, 0.0, 53.76]], "symbols": "S S Pd Pd S S S S Pd Pd S S S S Pd Pd S S S S Pd Pd S S S S Pd Pd S S S S Pd Pd S S S S Pd Pd S S S S Pd Pd S S S S Pd Pd S S S S Pd Pd S S S S Pd Pd S S S S Pd Pd S S O Rb La O O Rb La O O Rb La O O Rb La O O Rb La O O Rb La O O Rb La O O Rb La O O Rb La O O Rb La O O Rb La O O Rb La O O Rb La O O Rb La O", "substrate_atoms": 72, "positions_from_the_learned_potential_A": [[-0.57, 10.48, 7.42], [-2.17, 7.71, 7.42], [-2.73, 5.54, 8.06], [-0.01, 2.76, 8.07], [0.58, 0.6, 8.65], [2.16, 3.38, 8.65], [-2.16, 6.17, 11.16], [-0.58, 8.95, 11.16], [0.0, 0.0, 11.77], [-2.74, 8.34, 11.77], [2.17, 4.95, 12.38], [0.57, 2.17, 12.38], [-0.57, 10.51, 14.92], [-2.17, 7.73, 14.92], [-2.74, 5.56, 15.54], [0.0, 2.78, 15.54], [0.57, 0.61, 16.16], [2.17, 3.39, 16.16], [-2.17, 6.17, 18.69], [-0.57, 8.95, 18.69], [0.0, 0.0, 19.31], [-2.74, 8.34, 19.31], [2.17, 4.95, 19.93], [0.57, 2.17, 19.93], [-0.57, 10.51, 22.46], [-2.17, 7.73, 22.46], [-2.74, 5.56, 23.07], [0.0, 2.78, 23.07], [0.58, 0.62, 23.69], [2.16, 3.39, 23.7], [-2.16, 6.26, 26.22], [-0.57, 9.04, 26.23], [0.02, 0.09, 26.8], [2.73, 2.88, 26.8], [2.18, 5.05, 27.44], [0.58, 2.25, 27.41], [-0.57, 4.93, 7.42], [3.31, 7.71, 7.42], [2.75, 5.54, 8.06], [-0.01, 8.32, 8.07], [0.58, 6.16, 8.65], [-3.32, 3.38, 8.65], [3.32, 6.17, 11.16], [-0.58, 3.39, 11.16], [0.0, 5.56, 11.77], [2.74, 8.34, 11.77], [-3.31, 4.95, 12.38], [0.57, 7.73, 12.38], [-0.57, 4.95, 14.92], [3.31, 7.73, 14.92], [2.74, 5.56, 15.54], [-0.0, 8.34, 15.54], [0.57, 6.17, 16.16], [-3.31, 3.39, 16.16], [3.31, 6.17, 18.69], [-0.57, 3.39, 18.69], [0.0, 5.56, 19.31], [2.74, 8.34, 19.31], [-3.31, 4.95, 19.93], [0.57, 7.73, 19.93], [-0.57, 4.95, 22.46], [3.31, 7.73, 22.46], [2.74, 5.56, 23.07], [0.0, 8.34, 23.07], [0.58, 6.17, 23.7], [-3.32, 3.4, 23.69], [3.33, 6.26, 26.18], [-0.58, 3.49, 26.22], [0.01, 5.65, 26.82], [-2.73, 2.87, 26.83], [-3.3, 5.03, 27.47], [0.6, 7.8, 27.42], [5.34, 5.49, 46.16], [-0.47, 3.12, 46.34], [-3.27, 5.91, 46.05], [2.04, 8.9, 45.88], [-3.06, 5.7, 43.77], [4.87, 6.02, 43.48], [2.19, 8.74, 43.55], [1.9, 6.27, 43.29], [2.29, 8.63, 41.1], [-3.46, 6.13, 40.87], [-0.71, 3.36, 40.87], [4.51, 6.43, 40.64], [-0.57, 3.19, 38.46], [1.91, 9.03, 38.23], [4.65, 6.26, 38.23], [-1.09, 9.33, 38.0], [4.79, 6.09, 35.82], [-0.95, 3.59, 35.59], [-3.68, 6.38, 35.59], [1.54, 9.44, 35.36], [-3.59, 6.3, 33.24], [4.39, 6.52, 32.92], [1.62, 9.33, 32.89], [1.36, 6.86, 32.7], [1.73, 9.24, 30.63], [-1.18, 9.45, 29.96], [1.53, 6.66, 30.34], [3.86, 7.14, 30.34], [2.6, 2.71, 46.16], [2.27, 5.9, 46.34], [-0.53, 8.69, 46.05], [-0.7, 6.12, 45.88], [-0.32, 8.48, 43.77], [2.13, 3.24, 43.48], [-0.55, 5.96, 43.55], [-0.84, 3.49, 43.29], [-0.45, 5.85, 41.1], [-0.72, 8.91, 40.87], [2.03, 6.14, 40.87], [1.77, 3.65, 40.64], [2.17, 5.97, 38.46], [-0.83, 6.25, 38.23], [1.91, 3.48, 38.23], [-3.83, 6.55, 38.0], [2.05, 3.31, 35.82], [1.79, 6.37, 35.59], [-0.94, 9.16, 35.59], [-1.2, 6.67, 35.36], [-0.86, 9.07, 33.24], [1.67, 3.76, 32.93], [-1.11, 6.56, 32.89], [-1.39, 4.09, 32.65], [-0.98, 6.47, 30.62], [-3.94, 6.73, 30.27], [-1.23, 3.89, 30.29], [1.11, 4.33, 30.36]], "relaxed_positions_A": [[-0.57, 10.48, 7.42], [-2.17, 7.71, 7.42], [-2.73, 5.54, 8.06], [-0.01, 2.76, 8.07], [0.58, 0.6, 8.65], [2.16, 3.38, 8.65], [-2.16, 6.17, 11.16], [-0.58, 8.95, 11.16], [0.0, 0.0, 11.77], [-2.74, 8.34, 11.77], [2.17, 4.95, 12.38], [0.57, 2.17, 12.38], [-0.57, 10.51, 14.92], [-2.17, 7.73, 14.92], [-2.74, 5.56, 15.54], [0.0, 2.78, 15.54], [0.57, 0.61, 16.16], [2.17, 3.39, 16.16], [-2.17, 6.17, 18.69], [-0.57, 8.95, 18.69], [0.0, 0.0, 19.31], [-2.74, 8.34, 19.31], [2.17, 4.95, 19.93], [0.57, 2.17, 19.93], [-0.57, 10.51, 22.46], [-2.17, 7.73, 22.46], [-2.74, 5.56, 23.09], [-0.0, 2.78, 23.09], [0.58, 0.61, 23.71], [2.16, 3.39, 23.71], [-2.18, 6.26, 26.21], [-0.61, 9.04, 26.22], [-0.0, 0.08, 26.8], [2.7, 2.87, 26.84], [2.16, 5.03, 27.55], [0.54, 2.24, 27.44], [-0.57, 4.93, 7.42], [3.31, 7.71, 7.42], [2.75, 5.54, 8.06], [-0.01, 8.32, 8.07], [0.58, 6.16, 8.65], [-3.32, 3.38, 8.65], [3.32, 6.17, 11.16], [-0.58, 3.39, 11.16], [0.0, 5.56, 11.77], [2.74, 8.34, 11.77], [-3.31, 4.95, 12.38], [0.57, 7.73, 12.38], [-0.57, 4.95, 14.92], [3.31, 7.73, 14.92], [2.74, 5.56, 15.54], [0.0, 8.34, 15.54], [0.57, 6.17, 16.16], [-3.31, 3.39, 16.16], [3.31, 6.17, 18.69], [-0.57, 3.39, 18.69], [0.0, 5.56, 19.31], [2.74, 8.34, 19.31], [-3.31, 4.95, 19.93], [0.57, 7.73, 19.93], [-0.57, 4.95, 22.46], [3.31, 7.73, 22.46], [2.74, 5.56, 23.09], [-0.0, 8.34, 23.09], [0.57, 6.17, 23.71], [-3.32, 3.39, 23.7], [3.3, 6.24, 26.18], [-0.59, 3.48, 26.21], [-0.01, 5.64, 26.84], [-2.76, 2.85, 26.79], [-3.31, 5.01, 27.47], [0.57, 7.79, 27.42], [5.31, 5.54, 46.11], [-0.5, 3.16, 46.29], [-3.29, 5.95, 46.0], [2.01, 8.94, 45.83], [-3.09, 5.75, 43.72], [4.84, 6.06, 43.43], [2.16, 8.78, 43.5], [1.88, 6.31, 43.24], [2.26, 8.68, 41.05], [-3.48, 6.18, 40.82], [-0.74, 3.4, 40.82], [4.48, 6.47, 40.59], [-0.6, 3.23, 38.41], [1.88, 9.08, 38.18], [4.63, 6.3, 38.18], [-1.11, 9.37, 37.95], [4.76, 6.13, 35.77], [-0.98, 3.63, 35.54], [-3.71, 6.42, 35.54], [1.51, 9.49, 35.31], [-3.57, 6.27, 33.12], [4.39, 6.55, 32.91], [1.63, 9.36, 32.87], [1.4, 6.83, 32.63], [1.76, 9.22, 30.53], [-1.16, 9.46, 30.04], [1.57, 6.67, 30.34], [3.91, 7.09, 30.24], [2.57, 2.76, 46.11], [2.24, 5.94, 46.29], [-0.55, 8.73, 46.0], [-0.73, 6.16, 45.83], [-0.35, 8.53, 43.72], [2.1, 3.28, 43.43], [-0.58, 6.0, 43.5], [-0.86, 3.53, 43.24], [-0.48, 5.9, 41.05], [-0.74, 8.96, 40.82], [2.0, 6.18, 40.82], [1.74, 3.69, 40.59], [2.14, 6.01, 38.41], [-0.86, 6.3, 38.18], [1.89, 3.52, 38.18], [-3.85, 6.59, 37.95], [2.02, 3.35, 35.77], [1.76, 6.41, 35.54], [-0.97, 9.2, 35.54], [-1.23, 6.71, 35.31], [-0.83, 9.05, 33.11], [1.66, 3.78, 32.89], [-1.11, 6.58, 32.87], [-1.35, 4.06, 32.58], [-0.96, 6.43, 30.54], [-3.93, 6.71, 30.3], [-1.21, 3.89, 30.28], [1.19, 4.27, 30.16]], "largest_force_eV_per_A": 0.058}, "run_times": ["structure search with the learned potential PET-MAD and D3 (128 atoms): 326 s on 16 vCPUs (AMD EPYC).", "r²SCAN+rVV10 potentials and edges of a bulk crystal in our DFT code, 2 runs (4 to 12 atoms): 5 to 8 s each on 16 vCPUs (AMD EPYC).", "HSE06 band edges of a bulk crystal in our DFT code, 2 runs (4 to 12 atoms): 8 s each on 16 vCPUs (AMD EPYC).", "r²SCAN+rVV10 relaxation of a slab in our DFT code, 3 runs (56 to 128 atoms): 43 to 486 s each on 16 vCPUs (AMD EPYC, Intel Xeon).", "r²SCAN+rVV10 single point of a slab in our DFT code, 3 runs (56 to 128 atoms): 29 to 450 s each on 16 vCPUs (AMD EPYC, Intel Xeon)."]}